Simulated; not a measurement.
{"series": "The wires of Cu3Al (space group Pmmn) along [010]", "what_changes": "the diameter, and with it the cross-section's shape and any surplus element", "about": "These values are gathered from the members' own records, and the series may have further members that aren't given here. A pair of members is compared in the methods that have both. The methods disagree on it if two put it in opposite orders, each by more than any stated margin, and it's otherwise too close to tell if one is within that margin. Signs are counted likewise. A percentage is null where the mean size is within the margin. Agreement between methods doesn't show that they're right.", "quantities": [{"quantity": "the ballistic conductance per area along [010], in 1/(fΩ m²)", "methods_and_checks": ["Plane-wave DFT in VASP, for perfect, free-standing cuts through the crystal, relaxed in r²SCAN in their shortest repeat, and scaled to each other method's lattice. Sizes are nominal. The ballistic conductance counts the open channels at 300 K, and isn't a resistivity. It hasn't been checked against measurements."], "members": [{"member": "0.49 nm, of Al2Cu6", "note": "It has moments in r²SCAN, unlike the bulk in these runs. r²SCAN tends to overestimate a metal's moments, so they may be too large or spurious. Only r²SCAN's values are of a state with spin, as the other methods' final runs have none, which is part of their spread. In r²SCAN two starts ended in different states of the spins, and this is the lowest that we found. In PBEsol and RPBE the conductance changes by over half within 0.1 eV of the chemical potential, so a small error in the levels would move it much. In RPBE two starts ended in different states of the spins. ", "r²SCAN": 0.826, "PBEsol": 1.11, "RPBE": 1.03}, {"member": "0.60 nm, of Al3Cu9", "note": "An atom moved by 0.9 Å from the ideal cut, so this has partly rebuilt itself, and may no longer have the named faces or the crystal's packing.", "r²SCAN": 1.27, "PBEsol": 1.26, "RPBE": 1.15}, {"member": "0.77 nm, of Al5Cu15", "r²SCAN": 0.98, "PBEsol": 0.923, "RPBE": 0.898}], "agreement": {"margin": 0.03, "all methods": {"on_each_member's_sign": {"agree": 3, "disagree": 0}, "on_each_pair's_order": {"agree": 2, "disagree": 1}}, "PBEsol against r²SCAN": {"on_each_member's_sign": {"agree": 3, "disagree": 0}, "on_each_pair's_order": {"agree": 2, "disagree": 1}, "mean_difference": 0.0723, "mean_absolute_difference_as_percent_of_the_mean_size": 11.4, "mean_absolute_difference_in_changes_between_members_as_percent_of_their_mean_size": 76.8}, "RPBE against r²SCAN": {"on_each_member's_sign": {"agree": 3, "disagree": 0}, "on_each_pair's_order": {"agree": 2, "disagree": 1}, "mean_difference": 0.000667, "mean_absolute_difference_as_percent_of_the_mean_size": 13.2, "mean_absolute_difference_in_changes_between_members_as_percent_of_their_mean_size": 73.0}}}, {"quantity": "the excess energy over the bulk and any surplus element, for the nominal surface, in J/m²", "methods_and_checks": ["Plane-wave DFT in VASP, for perfect, free-standing cuts through the crystal, relaxed in r²SCAN in their shortest repeat, and scaled to each other method's lattice. Sizes are nominal. The ballistic conductance counts the open channels at 300 K, and isn't a resistivity. It hasn't been checked against measurements."], "members": [{"member": "0.49 nm, of Al2Cu6", "note": "It has moments in r²SCAN, unlike the bulk in these runs. r²SCAN tends to overestimate a metal's moments, so they may be too large or spurious. Only r²SCAN's values are of a state with spin, as the other methods' final runs have none, which is part of their spread. In r²SCAN two starts ended in different states of the spins, and this is the lowest that we found. In PBEsol and RPBE the conductance changes by over half within 0.1 eV of the chemical potential, so a small error in the levels would move it much. In RPBE two starts ended in different states of the spins. ", "r²SCAN": 1.82, "PBEsol": 1.88, "RPBE": 1.33}, {"member": "0.60 nm, of Al3Cu9", "note": "An atom moved by 0.9 Å from the ideal cut, so this has partly rebuilt itself, and may no longer have the named faces or the crystal's packing.", "r²SCAN": 1.79, "PBEsol": 1.84, "RPBE": 1.29}, {"member": "0.77 nm, of Al5Cu15", "r²SCAN": 1.82, "PBEsol": 1.87, "RPBE": 1.35}], "agreement": {"margin": 0.03, "all methods": {"on_each_member's_sign": {"agree": 3, "disagree": 0}, "on_each_pair's_order": {"agree": 0, "disagree": 0, "too_close_to_tell": 3}}, "PBEsol against r²SCAN": {"on_each_member's_sign": {"agree": 3, "disagree": 0}, "on_each_pair's_order": {"agree": 0, "disagree": 0, "too_close_to_tell": 3}, "mean_difference": 0.0533, "mean_absolute_difference_as_percent_of_the_mean_size": 2.9, "mean_absolute_difference_in_changes_between_members_as_percent_of_their_mean_size": null}, "RPBE against r²SCAN": {"on_each_member's_sign": {"agree": 3, "disagree": 0}, "on_each_pair's_order": {"agree": 0, "disagree": 0, "too_close_to_tell": 3}, "mean_difference": -0.487, "mean_absolute_difference_as_percent_of_the_mean_size": 26.9, "mean_absolute_difference_in_changes_between_members_as_percent_of_their_mean_size": null}}}]}